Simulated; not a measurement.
{"formula": "AcHAt2", "space_group": "R3m", "property": "relaxed structure and formation energy", "method": {"name": "r²SCAN+rVV10", "program": "our DFT code", "known_error": "On layered crystals in our tests, it missed measured formation enthalpies by 0.08 eV per atom and volumes by 1.9% on average."}, "notes": ["A learned potential took the relaxation's first steps, and DFT finished it. No distortion of lower symmetry was looked for, except any that an order of spins or orbitals brings, so the crystal may be unstable against one.", "The values with spin–orbit coupling rest on a further run, with no atom moved. All the others leave it out. In our tests on six compounds, our DFT code and VASP differed by 0.01 eV per atom on average in the coupling's effect on the formation energy.", "The hull is built from a list of measured and predicted phases of these elements, in the same method. Most of those were relaxed by a learned potential and then loosely by DFT, which in a few left the potential's cell as it was.", "The formation energy leaves out zero-point energy, which matters with so much hydrogen.", "A label such as At1 counts that element's sites, in the structure's order.", "Our list of phases has no other structure of this formula, so none was compared.", "Nearly all the compounds of At from which the hull is built are copies of like elements' compounds, so a missing competing phase is likelier than usual.", "Spin–orbit coupling, left out unless a result names it, is strong in At. In our r²SCAN tests it raised four astatides' formation energies by 0.2 eV per At atom, lowered KAtF₄'s by as much, and narrowed the astatides' gaps by up to 0.9 eV.", "The gap in r²SCAN+rVV10 is typically 20 to 30% too narrow, by our tests.", "With spin–orbit coupling a gap in r²SCAN+rVV10 is usually too narrow, so it needn't be nearer the real one than the gap without."], "structure": {"cell": {"a": 4.409, "c": 24.4}, "sites": [["Ac", "3a", 0, 0, 0], ["H", "3a", 0, 0, 0.3333], ["At", "3a", 0, 0, 0.5705], ["At", "3a", 0, 0, 0.7628]], "relaxed_in": "r²SCAN+rVV10", "before_relaxation": {"source": "a guess, made by putting other elements into another crystal's structure, with its cell estimated from like compounds, by learned potentials and a fit to DFT's volumes", "space_group": "R3m", "cell": {"a": 4.422, "c": 25.517}, "sites": [["Ac", "3a", 0, 0, 0], ["H", "3a", 0, 0, 0.3337], ["At", "3a", 0, 0, 0.5711], ["At", "3a", 0, 0, 0.7619]]}}, "values": {"formation_energy_eV_per_atom": -1.342, "energy_above_hull_meV_per_atom": 0, "band_gap_eV": 3.52, "gap_is_direct": true, "least_direct_gap_eV": 3.52, "density_g_per_cm3": 7.86, "volume_Å3_per_atom": 34.24, "magnetic_order": "none", "formation_energy_with_spin_orbit_eV_per_atom": -1.24, "band_gap_with_spin_orbit_eV": 2.81, "least_direct_gap_with_spin_orbit_eV": 2.81, "dimensions_of_bonding": 2, "is_polar": true, "nearest_neighbours_Å": {"Ac–H": 2.55, "Ac–At": 3.46}, "neighbours": {"Ac": "3 H at 2.55 Å and 6 At at 3.46 Å [AcH₃At₆ tricapped trigonal prism]", "H": "3 Ac at 2.55 Å", "At1": "3 Ac at 3.46 Å", "At2": "3 Ac at 3.46 Å"}, "lowest_mixture_of_other_formulas": [{"formula": "AcH2At", "space_group": "P-3m1", "share_of_atoms": 0.5, "formation_energy_eV_per_atom": -1.025, "structure_is_by_analogy": true}, {"formula": "AcAt3", "space_group": "Cmcm", "share_of_atoms": 0.5, "formation_energy_eV_per_atom": -1.55, "structure_is_by_analogy": true}], "energy_above_that_mixture_meV_per_atom": -55}, "notes_on_the_results": {"notes": ["Through its 3 H, Ac shares corners with 6 Ac (Ac–H–Ac 120°). That count leaves out At.", "The strongest bonds, judged by their lengths, form layers, and the shortest contact between those is At–At at 4.28 Å.", "The formation energy is relative to fcc Ac, H₂ molecules and solid At₂ (a calculated form, as the solid has never been made).", "The relaxed crystal is itself among the listed phases, one built by analogy with a form of AcHI₂.", "Astatine and actinium have no stable isotopes, so this crystal is radioactive.", "No moments survive from a start with parallel spins.", "The band gap is direct, at the zone-boundary point k = (0, 0, 1.5). Here k is in the reciprocal axes of the conventional cell."]}, "run_times": {"relaxation_and_ground_state": ["The learned potential PET-MAD, first guess at the structure, which DFT may not use (4 atoms): 11 s on 4 vCPUs (AMD EPYC).", "Our DFT code, r²SCAN+rVV10 single point, 2 runs (4 atoms): 16 s (49 k-points) and 36 s (64 k-points, spin-polarised) on 4 vCPUs.", "Our DFT code, r²SCAN+rVV10 relaxation, 3 runs (4 atoms): from 77 s (75 k-points, 6 steps) to 4.9 min (64 k-points, 26 steps) on 4 vCPUs (Intel Xeon), summing to 8.1 min.", "Our DFT code, r²SCAN+rVV10 single point with band energies, 3 runs (4 atoms, 75 k-points): from 15 s (bands at 15 k-points) to 23 s (bands at 50 k-points) on 4 vCPUs (Intel Xeon), summing to 55 s.", "Our DFT code, r²SCAN+rVV10+SOC single point with band energies (4 atoms, 49 k-points, bands at 10 k-points): 40 s on 4 vCPUs (Intel Xeon).", "Our DFT code, r²SCAN+rVV10+SOC single point with band energies (4 atoms, 49 k-points, with a search for the band edges over many further k-points): 36 s on 16 vCPUs (AMD EPYC).", "Together these used 52 vCPU-minutes."]}}